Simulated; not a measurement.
{"formula": "RaIn2Te4", "space_group": "I422", "property": "effective masses", "method": {"name": "r²SCAN+rVV10 without spin–orbit coupling or phonons, as the bare bands' conductivity masses, averaged over each edge's carriers at 300 K", "program": "The DFT code and BoltzTraP2 26.3.1", "known_error": "In our tests against HSE06 with spin–orbit coupling, r²SCAN's mean masses were 8% off for the electrons of 12 semiconductors and 13% off for the holes of nine, which were mostly too light."}, "notes": ["A carrier's mass is the harmonic mean over directions.", "The distance to the next band is the least at one k-point, among the states within 0.1 eV of the edge.", "Spin–orbit coupling on its heavy atoms can change the masses markedly.", "Coordinates of k are in the reciprocal axes of the conventional cell.", "The remaining notes are on the crystal's structure and ground state.", "Nearly all the compounds of Ra from which the hull is built are copies of like elements' compounds, so a missing competing phase is likelier than usual.", "The gap in r²SCAN+rVV10 is typically 20 to 30% too narrow, by our tests.", "With spin–orbit coupling a gap in r²SCAN+rVV10 is usually too narrow, so it needn't be nearer the real one than the gap without."], "values": {"electron_mass_mₑ": 0.27, "electron_masses_by_direction_mₑ": {"in the ab plane": 0.28, "along c": 0.25}, "electron_density_of_states_mass_mₑ": 0.26, "effective_density_of_conduction_states_at_300_K_per_cm3": 3.3e+18, "conduction_bottom_at": "zone-boundary point k = (1, 0, 0)", "distance_to_the_next_conduction_band_eV": 1.93, "hole_mass_mₑ": 0.76, "hole_masses_by_direction_mₑ": {"in the ab plane": 1.4, "along c": 0.4}, "hole_density_of_states_mass_mₑ": 1.1, "effective_density_of_valence_states_at_300_K_per_cm3": 2.9e+19, "valence_top_at": "Γ", "distance_to_the_next_valence_band_eV": 0.0}, "structure": {"cell": {"a": 8.735, "c": 7.136}, "sites": [["Ra", "2a", 0, 0, 0], ["In", "4c", 0, 0.5, 0], ["Te", "8j", 0.3236, 0.8236, 0.25]], "relaxed_in": "r²SCAN+rVV10", "starting_structure": "a guess, made by putting other elements into another crystal's structure, with its cell estimated from like compounds, by learned potentials and a fit to DFT's volumes"}, "ground_state": {"method": "r²SCAN+rVV10", "program": "dft", "energy_above_hull_meV_per_atom": 9, "magnetic_order": "none"}, "notes_on_the_results": {"notes": ["The remaining notes are on the crystal's structure and ground state.", "The crystal lies 9 meV per atom above another structure of this formula, one built by analogy with a form of BaIn₂Te₄, in space group Cccm."]}, "run_times": {"this_property": ["r²SCAN+rVV10 single point with band energies (7 atoms, 32 k-points, bands at 27 k-points): 38 s on 4 vCPUs (Intel Xeon).", "r²SCAN+rVV10 single point with band energies, 5 runs (7 atoms, 32 k-points): from 39 s (bands at 130 k-points) to 70 s (bands at 320 k-points) on 16 vCPUs (Intel Xeon), summing to 4.1 min.", "BoltzTraP2, band interpolation and Boltzmann transport (7 atoms, 4 bands, 526 irreducible k-points): 10 s on 4 vCPUs (AMD EPYC).", "Together these used 69 vCPU-minutes."]}}